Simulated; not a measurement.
{"film": "amorphous Sn–Zn oxide (Sn:Zn = 1:2)", "defect": "one H in an oxygen vacancy", "series": "Single H atoms in oxygen vacancies in amorphous Sn–Zn oxide (Sn:Zn = 1:2), from site to site", "method": "Plane-wave PAW DFT in our DFT code, at the one k-point (¼, ¼, ¼) and at the film's own fixed lattice. r²SCAN found the structures, with the middle of a smooth cutoff at 330 eV in the searches and then at 540 eV. HSE06, DD-PBE0 and HISS are single points at those structures, at 510 eV. DD-PBE0 has 1/ε∞ = 0.269 of exact exchange, by the film's calculated ε∞, and HISS is a double range-separated hybrid. An even number of electrons was relaxed without spin, and then tested for a lower magnetic state in r²SCAN, but in the hybrids only at saddles with a narrow gap. \"HSE06, relaxed\" is no single point, but has each structure converged again in HSE06. At each charge DFT relaxed starting structures about the site, and for a full shell that stayed there a learned potential proposed more. The lowest form at the site was taken, which needn't be the lowest in the cell. Where hops were searched, it then settled, step by step, into any lower minimum that it reaches with its electrons kept, either over less than 0.2 eV or, if that minimum is no hop away, by a way no higher than its lowest hop. Values are for the settled form unless they say otherwise. Only forms with the H on metal were searched, and a hydroxyl beside trapped electrons may lie lower, as one did by 1.1 eV in r²SCAN in a cell of amorphous SnO₂. Further electrons count as the defect's if a metal within 4.2 Å of the H has a good share of them, so their trap may be a new bond beside it. Some starts at −1 moved metals, an O or the H by 1 to 3 Å to make room for one, and how fast such a form arises is unknown. The learned potential followed up only the first round of those starts, and only where that gave a new or lower form. A hop moves an O or H by over 1.5 Å to another site, or changes what an H is bonded to. It keeps any trapped electrons at every minimum and saddle on its way, and in r²SCAN has a barrier back of at least 0.15 eV. Its barrier is r²SCAN's highest saddle over the start, with no zero-point energy or correction for images. Where it has several, those within 0.1 eV of that one were tested too, and some lower ones, as where its prefactor is large. Its rate adds the waiting time over any of them that lengthens the wait by a quarter or more in some method. An untested one may still be the slowest. A rate is along that one way, and counts no time in any minimum but the start. A hop's end may fall further. A single hop may be undone, so these aren't the activation energies of diffusion. Climbing-image nudged elastic bands (NEBs) ran towards the likeliest neighbouring minima. A saddle was sought at each hump, and any that converged was relaxed down both sides, until saddles, or NEBs with no hump, joined the two ends, or a few rounds had run. The lowest hops found are given, with each sort of end in turn. Rates are from harmonic transition-state theory with quantum modes and no thermal expansion, times Skodje and Truhlar's tunnelling factor for a parabolic barrier. A prefactor is one saddle's rate divided by exp(−barrier/kT), so it includes the zero-point energy, which the barrier leaves out. Every method's rate has r²SCAN's prefactor, in which any other mode within 15 cm⁻¹ of zero counts as 15. The modes are the whole cell's, at the lower cutoff. Structures and charges are r²SCAN's. A metal counts as bonded to O and to H within 2.6 and 2.35 Å for Sn and 2.5 and 2.25 Å for Zn. A bond to O is broken or made if it passes that by 0.15 Å on both sides. Coordinates are in Å from the O, the vacant site, the H or the middle of two H.", "film's_making": "The film is modelled by 6 cubic and periodic cells of 154 atoms, with no surface and no hydrogen of their own. They're fully oxidised (Sn at +4, Zn at +2), so no cation dopes them, and they have no carriers. A learned potential cooled each from a melt, at 30 K/ps from 1,900 to 700 K, at no pressure. Its cations began mixed at random, and cells so small can't show whether they would separate. 1 more of this film's cells was dropped for beginning to crystallise. r²SCAN relaxed the cells to zero pressure, though a cube keeps a shear stress, mostly of 1 to 2 GPa, and aged them: it put a vacancy (neutral, and +2) or a proton at each O, or a hydride beside each metal atom, relaxed, undid that and relaxed again, and kept forms that were over 0.04 eV lower with no O–O or metal–metal bond. A wider search can still find lower ones. A sputtered or ALD film isn't made so, and its structure may differ.", "known_errors": "A random sample of defects was repeated, across some tens of amorphous oxides of In or Sn with various other cations. At the same structures, 55 r²SCAN barriers differed in VASP by 0.04 eV (root mean square; 5% of their mean). Against the RPA at the same structures, 227 barriers differed by 14% of their mean in r²SCAN, 8% in HSE06, 7% in DD-PBE0 and 18% in HISS (root mean squares). On average r²SCAN's were 7% lower, and HISS's 7% higher. The following tests are of the same methods in amorphous In–Ga–Zn oxides, and not in this film. At 34 sites r²SCAN's search was repeated with twice the effort and another seed. Of their 50 lowest barriers, 37 stayed within 0.05 eV. The rest moved by a median of 24%, and three several-fold, mostly as the defect began in another form. At the full cutoff and with opposite finite differences, 12 hops' r²SCAN prefactors moved by 0.08 of a decade (root mean square; 20%), but the harmonic approximation itself wasn't tested. Converged again in cells eight times as large, in r²SCAN at the lower cutoff, 61 barriers moved by 0.10 eV (root mean square; 12% of their mean), and most where the defect rearranges the film widely. Nine more had saddles whose filled level lay over r²SCAN's conduction edge or within 0.3 eV of it, and at least four of those ionised. Even with their electrons kept at the defect, the nine fell by 25% on average (17% in HSE06 at those structures), and two by over 75%.", "lab_check": "Nothing that this method gives for defects in this film has been checked against measurements. Against six measured amorphous oxides with Sn or Mg, HSE06's gaps were on average 31% too narrow, and HISS's and DD-PBE0's 12 and 15% off (root mean squares). What follows is of the same method in oxides of In, Ga and Zn alone. We found no measured barrier or rate that is known to be this defect's, so these values are unchecked. Models of films' anneals and transistors' drift that were built on like calculations have missed their tests against measurements.", "cell": {"atoms": "Sn22 Zn44 O88", "side_Å": 12.39, "film's_density_g/cm³": 5.98}, "site": "cell 2, site 92 (Sn3Zn), an O that was chosen at random, apart from its cell's others", "charges": [{"charge": "+1", "start": {"vacant_O_site_in_the_perfect_film": {"its_metals_(and_how_many_O_each_has)": "Sn at 2.06 Å (6 O), Zn at 2.08 Å (4 O), Sn at 2.14 Å (6 O), Sn at 2.38 Å (6 O)", "Bader_charge_e": -1.32, "electron's_potential_energy_over_the_mean_at_O_eV": -0.59}, "hydrogen_is": "H on metal", "hydrogen": [{"nearest_O_Å": 2.521, "its_metals": "Sn at 1.85 Å (5 O), Zn at 1.92 Å (3 O)", "Bader_charge_e": -0.48}]}, "search": "36 relaxations at neighbouring places, 22 NEBs and 27 saddles", "hops": [{"hop": "from H on metal to a hydroxyl", "saddles_on_the_way": 1, "H_moves_Å": [1.21], "film's_change": {"furthest_move": "Zn by 0.87 Å", "move_over_0.5_Å": "1 Zn", "bonds_broken": "1 Sn–O and 1 Zn–O", "bonds_made": "1 Zn–O"}, "saddle": {"its_unstable_mode_moves_most": "H", "hydrogen": [{"nearest_O_Å": 1.373, "next_O_Å": 2.78, "between_those_O_Å": 3.32, "nearest_O's_metals": "Zn at 1.96 Å (3 O), Zn at 1.97 Å (4 O), Sn at 2.13 Å (5 O)", "its_metals": "Sn at 2.02 Å (5 O)", "Bader_charge_e": 0.03}], "atoms_within_3.5_Å_of_the_moving_H_xyz": "H 0.00 0.00 0.00; O -0.99 -0.64 -0.70; Sn 0.95 0.32 1.76; Zn -0.80 -2.11 0.61; Zn -2.14 0.90 -0.33; O -0.09 -1.40 2.41; Sn 1.96 1.83 -0.89; O 1.11 -0.89 -2.57; O 0.67 -2.84 -0.46; O 2.43 -1.38 1.04; Sn 2.20 -1.77 -1.12; Sn -0.85 -1.21 -2.74; O 2.41 1.69 1.08; O 0.43 3.15 -0.19; O -2.70 0.95 1.47; O 0.86 1.91 -2.52; O 3.08 0.15 -1.30; O -0.08 1.93 2.75; O -2.04 1.97 -1.83", "imaginary_wavenumber_cm⁻¹": 1224}, "end": {"hydrogen_is": "a hydroxyl", "hydrogen": [{"nearest_O_Å": 0.983, "next_O_Å": 2.54, "between_those_O_Å": 2.85, "nearest_O's_metals": "Zn at 2.05 Å (4 O), Zn at 2.07 Å (4 O), Sn at 2.20 Å (5 O)", "Bader_charge_e": 0.54}], "trapped_electrons": {"of_the_highest_filled_level": "Sn with 4 O has 23% (and gains 0.98 e)"}}, "end_over_the_start_eV": {"r²SCAN": 0.31, "HSE06": 0.34, "DD-PBE0": 0.38, "HISS": 0.63, "HSE06, relaxed": 0.36}, "barrier_eV": {"r²SCAN": 0.9, "HSE06": 1.0, "DD-PBE0": 1.05, "HISS": 1.3, "HSE06, relaxed": 1.02}, "barrier's_range_across_methods": {"eV": 0.4, "percent_of_their_mean": 38}, "zero-point_change_eV": -0.09, "rates": {"100 °C": {"prefactor_THz": 530.0, "log10_of_the_rate_per_second": {"r²SCAN": 2.6, "HSE06": 1.2, "DD-PBE0": 0.6, "HISS": -2.8, "HSE06, relaxed": 1.0}, "range_in_decades": 5.5, "H's_rate_over_D's": 3.4}, "250 °C": {"prefactor_THz": 170.0, "log10_of_the_rate_per_second": {"r²SCAN": 5.6, "HSE06": 4.6, "DD-PBE0": 4.1, "HISS": 1.7, "HSE06, relaxed": 4.4}, "range_in_decades": 3.9, "H's_rate_over_D's": 2.1}, "400 °C": {"prefactor_THz": 110.0, "log10_of_the_rate_per_second": {"r²SCAN": 7.3, "HSE06": 6.5, "DD-PBE0": 6.2, "HISS": 4.3, "HSE06, relaxed": 6.4}, "range_in_decades": 3.0, "H's_rate_over_D's": 1.7}}}, {"hop": "from H on metal to a hydroxyl", "saddles_on_the_way": 1, "H_moves_Å": [3.95], "film's_change": {"furthest_move": "O by 1.35 Å", "move_over_0.5_Å": "4 O and 2 Zn", "bonds_broken": "2 Sn–O and 4 Zn–O", "bonds_made": "1 Sn–O and 4 Zn–O"}, "saddle": {"its_unstable_mode_moves_most": "H", "hydrogen": [{"nearest_O_Å": 1.428, "next_O_Å": 2.48, "between_those_O_Å": 2.7, "nearest_O's_metals": "Zn at 2.13 Å (5 O), Sn at 2.19 Å (5 O), Sn at 2.28 Å (6 O), Zn at 2.40 Å (4 O)", "its_metals": "Zn at 1.94 Å (3 O), Sn at 2.10 Å (5 O)", "Bader_charge_e": -0.06}], "atoms_within_3.5_Å_of_the_moving_H_xyz": "H 0.00 0.00 0.00; O 0.30 1.33 -0.43; Zn -1.66 -0.85 -0.52; Sn 0.85 -1.25 1.45; Sn 1.99 0.20 -1.25; O 2.37 0.04 0.73; O -0.17 0.34 2.49; Zn 0.70 2.11 1.51; O -2.03 0.20 -2.07; O 0.84 0.30 -2.84; O -2.74 -0.70 1.10; Sn -0.65 1.62 -2.48; O -1.45 -2.66 -1.14", "imaginary_wavenumber_cm⁻¹": 1312}, "end": {"hydrogen_is": "a hydroxyl", "hydrogen": [{"nearest_O_Å": 0.969, "next_O_Å": 2.17, "between_those_O_Å": 2.77, "nearest_O's_metals": "Zn at 2.07 Å (6 O), Sn at 2.18 Å (6 O)", "Bader_charge_e": 0.56}], "trapped_electrons": {"of_the_highest_filled_level": "Sn with 4 O has 28% (and gains 1.03 e)"}}, "end_over_the_start_eV": {"r²SCAN": -0.6, "HSE06": -0.62, "DD-PBE0": -0.58, "HISS": -0.33, "HSE06, relaxed": -0.63}, "barrier_eV": {"r²SCAN": 1.19, "HSE06": 1.26, "DD-PBE0": 1.3, "HISS": 1.52, "HSE06, relaxed": 1.27}, "barrier's_range_across_methods": {"eV": 0.33, "percent_of_their_mean": 25}, "zero-point_change_eV": -0.08, "rates": {"100 °C": {"prefactor_THz": 1400.0, "log10_of_the_rate_per_second": {"r²SCAN": -1.0, "HSE06": -1.9, "DD-PBE0": -2.4, "HISS": -5.4, "HSE06, relaxed": -2.0}, "range_in_decades": 4.4, "H's_rate_over_D's": 3.9}, "250 °C": {"prefactor_THz": 450.0, "log10_of_the_rate_per_second": {"r²SCAN": 3.1, "HSE06": 2.5, "DD-PBE0": 2.1, "HISS": 0.0, "HSE06, relaxed": 2.4}, "range_in_decades": 3.2, "H's_rate_over_D's": 2.1}, "400 °C": {"prefactor_THz": 300.0, "log10_of_the_rate_per_second": {"r²SCAN": 5.5, "HSE06": 5.0, "DD-PBE0": 4.7, "HISS": 3.1, "HSE06, relaxed": 4.9}, "range_in_decades": 2.5, "H's_rate_over_D's": 1.8}}}, {"hop": "H moves among the metals", "saddles_on_the_way": 2, "H_moves_Å": [4.27], "film's_change": {"furthest_move": "Zn by 0.89 Å", "move_over_0.5_Å": "4 Zn and 1 O", "bonds_broken": "1 Sn–O and 6 Zn–O", "bonds_made": "3 Zn–O"}, "saddle": {"its_unstable_mode_moves_most": "H", "hydrogen": [{"nearest_O_Å": 2.342, "its_metals": "Zn at 1.61 Å (3 O), Zn at 1.73 Å (4 O)", "Bader_charge_e": -0.4}], "atoms_within_3.5_Å_of_the_moving_H_xyz": "H 0.00 0.00 0.00; Zn 0.17 1.58 -0.25; Zn 1.05 -1.34 0.28; O 1.52 -0.86 -1.56; O -0.98 1.72 1.37; Zn -1.99 -0.94 -1.09; O -2.30 -1.15 0.78; O 1.53 -0.60 2.24; O 0.07 -2.84 0.92; Zn -2.30 0.33 1.95; O -1.15 -0.65 -2.76; O -0.42 2.45 -1.85", "imaginary_wavenumber_cm⁻¹": 80}, "end": {"hydrogen_is": "H on metal", "hydrogen": [{"nearest_O_Å": 2.539, "its_metals": "Zn at 1.63 Å (4 O), Zn at 1.69 Å (3 O)", "Bader_charge_e": -0.42}]}, "end_over_the_start_eV": {"r²SCAN": 1.1, "HSE06": 1.1, "DD-PBE0": 1.08, "HISS": 0.99, "HSE06, relaxed": 1.1}, "barrier_eV": {"r²SCAN": 1.96, "HSE06": 2.0, "DD-PBE0": 2.02, "HISS": 2.16, "HSE06, relaxed": 2.0}, "barrier's_range_across_methods": {"eV": 0.2, "percent_of_their_mean": 10}, "zero-point_change_eV": -0.02, "rates": {"100 °C": {"prefactor_THz": 170.0, "log10_of_the_rate_per_second": {"r²SCAN": -12.2, "HSE06": -12.8, "DD-PBE0": -13.0, "HISS": -14.9, "HSE06, relaxed": -12.7}, "range_in_decades": 2.7, "H's_rate_over_D's": 0.9}, "250 °C": {"prefactor_THz": 180.0, "log10_of_the_rate_per_second": {"r²SCAN": -4.6, "HSE06": -5.0, "DD-PBE0": -5.2, "HISS": -6.5, "HSE06, relaxed": -5.0}, "range_in_decades": 1.9, "H's_rate_over_D's": 1.0}, "400 °C": {"prefactor_THz": 180.0, "log10_of_the_rate_per_second": {"r²SCAN": -0.4, "HSE06": -0.7, "DD-PBE0": -0.9, "HISS": -1.9, "HSE06, relaxed": -0.7}, "range_in_decades": 1.5, "H's_rate_over_D's": 1.0}}}]}], "note_on_the_runs": "A run of rough relaxations has up to four, with the time of all and the steps of the longest.", "run_times": ["rough r²SCAN relaxations of a search, in our DFT code, 9 runs (154 atoms): 504 to 3,025 s each on 4 vCPUs (AMD EPYC, Intel Xeon).", "rough r²SCAN bands, with their saddles and descents, in our DFT code, 22 runs (154 atoms): 528 to 3,700 s each on 4 vCPUs (AMD EPYC, Intel Xeon).", "r²SCAN saddle search and single point, in our DFT code, 3 runs (154 atoms): 182 to 273 s each on 8 vCPUs (AMD EPYC, Intel Xeon).", "single points in HSE06, DD-PBE0, HISS, with the search for lower states, in our DFT code, 6 runs (154 atoms): 35 to 48 s each on one H100.", "HSE06 saddle search and single point, in our DFT code, 3 runs (154 atoms): 26 to 28 s each on one H100.", "r²SCAN relaxation and single point, in our DFT code, 3 runs (154 atoms): 210 to 543 s each on 8 vCPUs (AMD EPYC, Intel Xeon).", "HSE06 relaxation and single point, in our DFT code, 3 runs (154 atoms): 20 to 25 s each on one H100.", "the whole cell's rough r²SCAN force constants, by finite differences, in our DFT code, 4 runs (154 atoms): 141 to 145 s each on one H100."]}